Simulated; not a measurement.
{"formula": "Mg3Rh2In7", "space_group": "C2/c", "property": "Bader charges", "method": {"name": "r²SCAN, with Bader's analysis of the density", "program": "our DFT code", "known_error": "In our tests on over 100 crystals, our DFT code's and VASP's mean charges of an element differed by 0.01 e in the median, and by about 0.3 e at most, in perchlorates, where our DFT code's match a calculation with all the electrons."}, "notes": ["Sites are numbered by element in the order of the structure's list, and are given only where an element's atoms differ by 0.05 e or more.", "A Bader charge is not an oxidation state: in a salt it's usually smaller, and in an alloy it also counts how the atoms share the space.", "Our own script averages the atoms' charges, and gives any maximum of the density on a bond between two like atoms of a non-metal or metalloid to those atoms.", "Electrons between the atoms, as in an electride, count as an atom's unless the density has a maximum there."], "values": {"mean_charges_e": {"Mg": 1.51, "Rh": -1.72, "In": -0.16}, "charges_of_unlike_sites_e": {"In1": 0.16, "In2": -0.17, "In3": -0.1, "In4": -0.36}, "mean_basin_volumes_Å3": {"Mg": 8.1, "Rh": 27.6, "In": 26.5}}, "structure": {"cell": {"a": 9.98, "b": 10.229, "c": 10.391, "beta": 91.63}, "sites": [["Mg", "4e", 0, 0.1817, 0.25], ["Mg", "8f", 0.2094, 0.4486, 0.3014], ["Rh", "8f", 0.2489, 0.2737, 0.8466], ["In", "4e", 0, 0.7728, 0.25], ["In", "8f", 0.0675, 0.3758, 0.0214], ["In", "8f", 0.1191, 0.0722, 0.9795], ["In", "8f", 0.2283, 0.3397, 0.5994]], "relaxed_in": "r²SCAN", "starting_structure": "a guess, made by putting other elements into another crystal's structure, and relaxing or resizing it with learned potentials"}, "ground_state": {"method": "r²SCAN", "program": "our DFT code", "energy_above_hull_meV_per_atom": 0, "magnetic_order": "none"}, "run_times": {"this_property": ["Our DFT code, r²SCAN single point with Bader charges (24 atoms, 192 k-points): 30 s on 16 vCPUs (AMD EPYC)."]}}